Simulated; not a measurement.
{"series": "Selective deposition: Ru(PhEt)(Et-chd) [(1-ethyl-1,4-cyclohexadiene)(ethylbenzene)ruthenium] on a layer of each inhibitor on methylated amorphous SiO₂ (a model of SiOCH), with 2.8 Si–CH₃ and 1.4 OH per nm²", "what_changes": "the inhibitor", "about": "These values are gathered from the members' own records, and the series may have further members that aren't given here. A pair of members is compared in the methods that have both. The methods disagree on it if two put it in opposite orders, each by more than any stated margin, and it's otherwise too close to tell if one is within that margin. Signs are counted likewise. A percentage is null where the mean size is within the margin. Agreement between methods doesn't show that they're right.", "quantities": [{"quantity": "the whole precursor's adsorption energy on the full layer, in eV", "methods_and_checks": ["Plane-wave PAW DFT on slabs in the DFT code. Learned potentials proposed the structures, r²SCAN+rVV10 converged them, and any other method is a single point on those. Energies have no zero-point terms. Each member has the fastest of its searched reactions, by transition-state theory at 250 °C and 10 Pa, so the sort can change along the series. A product can fall back until its by-product leaves, or until a further step uses it up, which is assumed to take a second. An H atom that splits off an arriving molecule on a metal is assumed not to return. The layer is one packing in a small periodic cell, on an ideal slab, and a missing molecule repeats in every cell. A real layer has a range of gaps, and boundaries and dirt, and can spread aside to make room. A co-reactant can also change it, as by hydrolysing a silane's remaining ligands. So these numbers don't say whether a real film grows. No barrier in a layer has been checked against a measurement. Forty cases on layers were searched again, from another seed and with twice the effort. In r²SCAN+rVV10, 76 bound states moved by 0.06 eV on average (5% of the binding), and three were lower by 0.2 to 0.9 eV. 126 reactions' tops moved by 0.15 eV (13% of their mean distance from the gas's level): 12 were lower by 0.2 to 1.3 eV, and 14 higher by 0.2 to 1.0. So the fastest rate at 250 °C moved over a hundredfold on 17 of 75 faces. Both searches share their potentials and their rules for sites, and can miss the same path. These are calculated steps on ideal slabs, and no forecast of whether or where a film grows, even where the methods agree. A rule that we built on such steps called 22 of 50 published cases of selective deposition rightly (44%), where always saying “no selectivity” gets 25."], "members": [{"member": "AcOH [acetic acid]", "r²SCAN+rVV10": -0.79, "rev-vdW-DF2": -0.73, "optB88-vdW": -1.08, "HSE06-D3(BJ)": -0.91, "ωB97M-V": -0.9}, {"member": "BuPO₃H₂ [butylphosphonic acid]", "r²SCAN+rVV10": -0.88, "rev-vdW-DF2": -0.85, "optB88-vdW": -1.21, "HSE06-D3(BJ)": -1.03}, {"member": "SiMe₂(NMe₂)₂ [bis(dimethylamino)dimethylsilane]", "r²SCAN+rVV10": -0.72, "rev-vdW-DF2": -0.65, "optB88-vdW": -0.98, "HSE06-D3(BJ)": -0.8, "ωB97M-V": -0.83}, {"member": "SiMe₃(NMe₂) [(dimethylamino)trimethylsilane]", "r²SCAN+rVV10": -0.79, "rev-vdW-DF2": -0.76, "optB88-vdW": -1.1, "HSE06-D3(BJ)": -0.92, "ωB97M-V": -0.9}], "agreement": {"margin": 0.1, "all methods": {"on_each_member's_sign": {"agree": 4, "disagree": 0}, "on_each_pair's_order": {"agree": 1, "disagree": 0, "too_close_to_tell": 5}}, "rev-vdW-DF2 against r²SCAN+rVV10": {"on_each_member's_sign": {"agree": 4, "disagree": 0}, "on_each_pair's_order": {"agree": 1, "disagree": 0, "too_close_to_tell": 5}, "mean_difference": 0.0475, "mean_absolute_difference_as_percent_of_the_mean_size": 6.0, "mean_absolute_difference_in_changes_between_members_as_percent_of_their_mean_size": null}, "optB88-vdW against r²SCAN+rVV10": {"on_each_member's_sign": {"agree": 4, "disagree": 0}, "on_each_pair's_order": {"agree": 1, "disagree": 0, "too_close_to_tell": 5}, "mean_difference": -0.297, "mean_absolute_difference_as_percent_of_the_mean_size": 37.4, "mean_absolute_difference_in_changes_between_members_as_percent_of_their_mean_size": null}, "HSE06-D3(BJ) against r²SCAN+rVV10": {"on_each_member's_sign": {"agree": 4, "disagree": 0}, "on_each_pair's_order": {"agree": 1, "disagree": 0, "too_close_to_tell": 5}, "mean_difference": -0.12, "mean_absolute_difference_as_percent_of_the_mean_size": 15.1, "mean_absolute_difference_in_changes_between_members_as_percent_of_their_mean_size": null}, "ωB97M-V against r²SCAN+rVV10": {"on_each_member's_sign": {"agree": 3, "disagree": 0}, "on_each_pair's_order": {"agree": 0, "disagree": 0, "too_close_to_tell": 3}, "mean_difference": -0.11, "mean_absolute_difference_as_percent_of_the_mean_size": 14.3, "mean_absolute_difference_in_changes_between_members_as_percent_of_their_mean_size": null}}}, {"quantity": "the energy of the fastest reaction's top on the full layer, from the reactants, in eV", "methods_and_checks": ["Plane-wave PAW DFT on slabs in the DFT code. Learned potentials proposed the structures, r²SCAN+rVV10 converged them, and any other method is a single point on those. Energies have no zero-point terms. Each member has the fastest of its searched reactions, by transition-state theory at 250 °C and 10 Pa, so the sort can change along the series. A product can fall back until its by-product leaves, or until a further step uses it up, which is assumed to take a second. An H atom that splits off an arriving molecule on a metal is assumed not to return. The layer is one packing in a small periodic cell, on an ideal slab, and a missing molecule repeats in every cell. A real layer has a range of gaps, and boundaries and dirt, and can spread aside to make room. A co-reactant can also change it, as by hydrolysing a silane's remaining ligands. So these numbers don't say whether a real film grows. No barrier in a layer has been checked against a measurement. Forty cases on layers were searched again, from another seed and with twice the effort. In r²SCAN+rVV10, 76 bound states moved by 0.06 eV on average (5% of the binding), and three were lower by 0.2 to 0.9 eV. 126 reactions' tops moved by 0.15 eV (13% of their mean distance from the gas's level): 12 were lower by 0.2 to 1.3 eV, and 14 higher by 0.2 to 1.0. So the fastest rate at 250 °C moved over a hundredfold on 17 of 75 faces. Both searches share their potentials and their rules for sites, and can miss the same path. These are calculated steps on ideal slabs, and no forecast of whether or where a film grows, even where the methods agree. A rule that we built on such steps called 22 of 50 published cases of selective deposition rightly (44%), where always saying “no selectivity” gets 25."], "members": [{"member": "AcOH [acetic acid]", "note": "O–H* + Ru(PhEt)(Et-chd) → O–Ru(PhEt)(Et-chd·H)*.", "r²SCAN+rVV10": 1.11, "rev-vdW-DF2": 1.16, "optB88-vdW": 0.73, "HSE06-D3(BJ)": 1.13, "ωB97M-V": 1.04}, {"member": "BuPO₃H₂ [butylphosphonic acid]", "note": "O–H* + Ru(PhEt)(Et-chd) → O–Ru(PhEt)(Et-chd·H)*.", "r²SCAN+rVV10": 0.96, "rev-vdW-DF2": 1.0, "optB88-vdW": 0.55, "HSE06-D3(BJ)": 1.0}, {"member": "SiMe₂(NMe₂)₂ [bis(dimethylamino)dimethylsilane]", "note": "O–H* + Ru(PhEt)(Et-chd) → O–Ru(PhEt)(Et-chd·H)*.", "r²SCAN+rVV10": 1.14, "rev-vdW-DF2": 1.2, "optB88-vdW": 0.75, "HSE06-D3(BJ)": 1.15, "ωB97M-V": 1.0}, {"member": "SiMe₃(NMe₂) [(dimethylamino)trimethylsilane]", "note": "O–H* + Ru(PhEt)(Et-chd) → O–Ru(PhEt)(Et-chd·H)*.", "r²SCAN+rVV10": 1.35, "rev-vdW-DF2": 1.43, "optB88-vdW": 0.89, "HSE06-D3(BJ)": 1.37, "ωB97M-V": 1.49}], "agreement": {"margin": 0.1, "all methods": {"on_each_member's_sign": {"agree": 4, "disagree": 0}, "on_each_pair's_order": {"agree": 5, "disagree": 0, "too_close_to_tell": 1}}, "rev-vdW-DF2 against r²SCAN+rVV10": {"on_each_member's_sign": {"agree": 4, "disagree": 0}, "on_each_pair's_order": {"agree": 5, "disagree": 0, "too_close_to_tell": 1}, "mean_difference": 0.0575, "mean_absolute_difference_as_percent_of_the_mean_size": 5.0, "mean_absolute_difference_in_changes_between_members_as_percent_of_their_mean_size": 10.8}, "optB88-vdW against r²SCAN+rVV10": {"on_each_member's_sign": {"agree": 4, "disagree": 0}, "on_each_pair's_order": {"agree": 5, "disagree": 0, "too_close_to_tell": 1}, "mean_difference": -0.41, "mean_absolute_difference_as_percent_of_the_mean_size": 36.0, "mean_absolute_difference_in_changes_between_members_as_percent_of_their_mean_size": 21.7}, "HSE06-D3(BJ) against r²SCAN+rVV10": {"on_each_member's_sign": {"agree": 4, "disagree": 0}, "on_each_pair's_order": {"agree": 5, "disagree": 0, "too_close_to_tell": 1}, "mean_difference": 0.0225, "mean_absolute_difference_as_percent_of_the_mean_size": 2.0, "mean_absolute_difference_in_changes_between_members_as_percent_of_their_mean_size": 7.5}, "ωB97M-V against r²SCAN+rVV10": {"on_each_member's_sign": {"agree": 3, "disagree": 0}, "on_each_pair's_order": {"agree": 2, "disagree": 0, "too_close_to_tell": 1}, "mean_difference": -0.0233, "mean_absolute_difference_as_percent_of_the_mean_size": 9.7, "mean_absolute_difference_in_changes_between_members_as_percent_of_their_mean_size": 116.7}}}]}